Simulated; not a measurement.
{"material": "Pm-3m NbIr₃(100) on P-3m1 SrZn₂P₂(10-11)", "family": "metals on semiconductors and insulators", "design": {"substrate": "SrZn2P2", "film": "NbIr3", "fit": 1}, "method": "One abrupt interface between two stoichiometric slabs in vacuum, at 0 K, with the film strained to the substrate. Indices are on the axes of each space group's standard setting. Each crystal was relaxed beforehand in r²SCAN+rVV10 in VASP. The learned potential PET-MAD ranked its faces and endings, and with D3 chose the arrangement, and but for magnetic metals and some other magnets set the film's thinning and inner displacements and each slab's far face, which DFT holds as they are. r²SCAN+rVV10 in our DFT code (PAW, 480 eV, dipole correction) relaxed up to 6 Å on each side of the interface, and the same atoms of each slab alone, for up to three pairs of endings. The values are those of the pair with the highest work of separation less the cost of its two cuts, which is the potential's less what the bare slabs gain in DFT. Band edges are those of the unstrained bulk crystals in HSE06, plus any spin–orbit shift from r²SCAN in VASP, lined up by the atoms' potentials in each slab's middle, and followed to the interface along any field there.", "check_against_measurements": {"summary": "The barriers were compared with published measurements on 249 pairs, whatever face was measured and with a pair's two barriers related by its measured gap, and were 0.45 eV off for electrons and 0.53 for holes (root mean square), with the largest misses on wide gaps. Their differences between two substrates under one metal beat predicting none, though for electrons only narrowly without the gaps of over 5 eV, but those between two metals on one substrate didn't: they were 0.44 eV off against 0.38, though 70% of those measured at 0.2 eV or more had the right sign. The works were compared with those of 62 pairs, mostly from liquid drops on ceramics or glass and then raised by 28% (the median by which the solid metals' calculated surface energies exceed their liquids' measured surface tensions), and were 0.76 J/m² too high on average, most of all on nitrides, SiC and diamond, and their differences were worse than predicting none (1.04 against 0.54 J/m²). The dipole is unchecked. Where two metals' barriers were calculated to differ by 0.65 eV or more, the measured difference was typically a third of that, so a ranking of metals is the calculation's, and may not hold in real contacts. The 25 electron barriers that were calculated at 0.6 eV or less, with 1.5 eV or more for holes, were 0.5 eV too low on average. About a fifth of the library was added after this comparison: most of its magnets, ordered alloys and semimetals, every crystal of over 24 atoms, and those with Pr, Nd or a noble gas. Eleven electron barriers with those metals, seven of them Cr's, were then 0.77 eV off, or 0.43 without Cr on BN, which was 2.2 eV too low. Three more were stopped unfinished.", "properties": {"electron barrier": {"bar": "missed, with an error in a change of substrate of 0.63 eV, against a bar of 0.40 and 1.31 for predicting no change", "least_change_taken_as_resolved": "0.65 eV"}, "hole barrier": {"bar": "missed, with an error in a change of substrate of 0.80 eV, against a bar of 0.40 and 1.71 for predicting no change", "least_change_taken_as_resolved": "0.8 eV"}}, "failed": {"a barrier's change between two metals on one substrate": "an error of 0.44 eV, against a bar of 0.40 and 0.38 for predicting no change", "work of separation": "an error in a change of 1.04 J/m², against a bar of 0.45 and 0.54 for predicting no change"}}, "known_limit": "Against measurements of liquid metals on crystals with a gap, this method's works of separation did worse than predicting no change. They are those of ideal, clean faces, and can be many times the measured ones, above all on diamond, SiC and nitrides.", "warnings": ["Nothing tests how far the two crystals would react in time, or whether this interface could be grown. Other faces, endings or oxygen contents can give very different values."], "caution": "Some of these results are doubtful; see the notes after them.", "substrate": {"formula": "SrZn2P2", "space_group": "P-3m1", "lattice_lengths_A": [4.068, 4.068, 7.079], "face": "(10-11)", "cells_in_the_ending": 1, "outer_planes_before_relaxing": "Zn, SrP at 0.8 Å, P at 1.1 Å, Zn at 1.9 Å", "on_the_relaxed_bare_face": "each element's outermost atom lies at a depth of 0.0 Å for Zn, 0.1 Å for P and 0.3 Å for Sr", "hse06_gap_eV": 1.45, "r2scan_rvv10_gap_without_spin_orbit_coupling_eV": 1.05, "spin_orbit_coupling_included": true, "bare_ionisation_energy_eV": 3.99, "bare_electron_affinity_eV": 2.54}, "film": {"formula": "NbIr3", "space_group": "Pm-3m", "lattice_lengths_A": [3.888, 3.888, 3.888], "face": "(100)", "cells_in_the_ending": 1, "outer_planes_before_relaxing": "Ir₂, NbIr at 1.9 Å", "on_the_relaxed_bare_face": "each element's outermost atom lies at a depth of 0.0 Å for Ir and 1.7 Å for Nb", "note": "The lattice lengths are the unstrained crystal's, and the bare levels the strained film's.", "bare_work_function_eV": 5.07}, "fit": "4 cells of NbIr₃(100) on 2 of SrZn₂P₂(10-11), with [010] along [1-210], in 64.3 Å² and 118 atoms; the film is strained by +4.6% and +1.7% in the plane and −2.0% along its normal", "values": {"electron_barrier_eV": 0.52, "hole_barrier_eV": 0.93, "work_of_separation_J_per_m2": 2.64, "shortest_distance_across_A": 2.33, "interface_dipole_eV": 2.01}, "standard_errors": {"work_of_separation_J_per_m2": 0.04, "interface_dipole_eV": 0.05, "shortest_distance_across_A": 0.04}, "definitions": {"electron_barrier_eV": "The substrate's conduction edge less the Fermi level.", "hole_barrier_eV": "The Fermi level less the substrate's valence edge.", "work_of_separation_J_per_m2": "The energy to part the interface into two relaxed slabs, with the film still strained.", "shortest_distance_across_A": "The shortest distance between an atom of the substrate and one of the film.", "interface_dipole_eV": "How far joining raises the film's levels against the substrate's, from where a common vacuum level puts them.", "standard_errors": "Rough allowances for tied endings, a field in a slab, charge in r²SCAN's bands or a semimetal's gap on the k-mesh. They aren't statistical, and leave out the method's own error."}, "search": ["the learned potential PET-MAD, with D3's dispersion, relaxed 32 placings of 2 pairs of endings, and has a work of separation of 2.66 J/m² for this one", "SrZn₂P₂ ends, before relaxing and in one cell of its face, in Zn, SrP at 0.8 Å, P at 1.1 Å, Zn at 1.9 Å", "NbIr₃ ends, before relaxing and in one cell of its face, in Ir₂, NbIr at 1.9 Å"], "other_endings": ["in the same DFT with NbIr₃ ending in NbIr, Ir₂ at 1.9 Å, which ranks 0.05 J/m² behind: electron barrier 0.52 eV, hole barrier 0.92 eV, dipole +1.92 eV and work of separation 2.56 J/m², with a bare work function of 4.98 eV for NbIr₃ and Ir–Zn nearest across (its joined cell's furthest atom, of P, moved 1.51 Å; less sure, for a rearranged joined cell and the start of a reaction or of mixing)", "another pair of endings ties with the first, in this ranking or in the potential's alone, so its values could have come first"], "bonding": "shortest distance across 2.33 Å (Ir–P, the film's atom first); contacts within 1.17 times their covalent radii and 0.7 Å of both atoms' shortest: Ir–P 15.5 per nm² at 2.33–2.48 Å, Ir–Zn 7.8 per nm² at 2.53–2.63 Å, Ir–Sr 1.6 per nm² at 2.78 Å", "structure": {"cell_A": [[4.068, 0.0, 0.0], [0.0, 15.815, 0.0], [0.0, 0.0, 44.8]], "symbols": "Zn P Sr P Zn Zn P Sr P Zn Zn P Sr P Zn Zn P Sr P Zn Zn P Sr P Zn Zn P Sr P Zn Zn P Sr P Zn Zn P Sr P Zn Zn P Sr P Zn Zn P Sr P Zn Zn P Sr P Zn Zn P Sr P Zn Zn P Sr P Zn Zn P Sr P Zn Nb Ir Ir Ir Nb Ir Ir Ir Nb Ir Ir Ir Nb Ir Ir Ir Nb Ir Ir Ir Nb Ir Ir Ir Nb Ir Ir Ir Nb Ir Ir Ir Nb Ir Ir Ir Nb Ir Ir Ir Nb Ir Ir Ir Nb Ir Ir Ir", "substrate_atoms": 70, "positions_from_the_learned_potential_A": [[4.07, 2.96, 6.87], [2.03, 4.12, 7.05], [4.06, 6.36, 7.2], [4.06, 0.69, 7.42], [2.03, 1.74, 8.3], [2.03, 4.53, 9.48], [4.07, 5.69, 10.2], [4.06, 0.04, 10.43], [2.03, 2.31, 10.63], [0.0, 3.45, 11.34], [4.07, 6.15, 12.62], [2.03, 7.27, 13.38], [2.03, 1.63, 13.56], [4.07, 3.9, 13.74], [2.03, 5.02, 14.5], [2.03, 7.72, 15.78], [2.03, 0.93, 16.53], [0.0, 3.2, 16.71], [2.03, 5.47, 16.9], [0.0, 6.59, 17.65], [2.03, 1.38, 18.93], [0.0, 2.5, 19.69], [2.03, 4.77, 19.87], [4.07, 7.04, 20.05], [0.0, 0.25, 20.81], [4.03, 2.95, 22.05], [1.98, 4.08, 22.83], [0.01, 6.34, 22.99], [4.04, 0.7, 23.13], [1.99, 1.81, 23.83], [1.83, 4.61, 25.2], [0.54, 5.71, 27.13], [3.88, 0.15, 26.03], [1.8, 2.35, 26.25], [3.8, 3.49, 26.24], [2.03, 10.87, 6.87], [4.07, 12.03, 7.05], [2.03, 14.27, 7.2], [2.03, 8.6, 7.42], [4.07, 9.64, 8.3], [0.0, 12.44, 9.48], [2.03, 13.6, 10.2], [2.03, 7.95, 10.43], [4.07, 10.22, 10.63], [2.03, 11.36, 11.34], [2.03, 14.05, 12.62], [0.0, 15.17, 13.38], [0.0, 9.54, 13.56], [2.03, 11.81, 13.74], [0.0, 12.93, 14.5], [4.07, 15.62, 15.78], [0.0, 8.84, 16.53], [2.03, 11.11, 16.71], [4.07, 13.38, 16.9], [2.03, 14.5, 17.65], [4.07, 9.29, 18.93], [2.03, 10.41, 19.69], [0.0, 12.68, 19.87], [2.03, 14.95, 20.05], [2.03, 8.16, 20.81], [2.08, 10.83, 22.09], [0.04, 11.91, 22.92], [2.03, 14.24, 23.01], [2.13, 8.65, 23.27], [0.15, 9.78, 24.13], [0.04, 12.66, 25.21], [2.0, 13.72, 26.04], [2.47, 7.74, 26.05], [0.42, 9.77, 27.05], [2.46, 11.61, 26.83], [2.52, 11.73, 37.91], [0.48, 9.75, 37.93], [2.51, 9.75, 36.13], [0.48, 11.73, 36.14], [2.51, 11.73, 34.13], [0.48, 9.75, 34.19], [2.51, 9.75, 32.29], [0.47, 11.71, 32.3], [2.49, 11.73, 30.31], [0.47, 9.74, 30.36], [2.5, 9.7, 28.45], [0.45, 11.69, 28.46], [2.52, 7.77, 37.91], [0.48, 5.79, 37.93], [2.51, 5.79, 36.13], [0.48, 7.77, 36.14], [2.51, 7.77, 34.13], [0.48, 5.79, 34.19], [2.52, 5.81, 32.31], [0.48, 7.78, 32.28], [2.51, 7.76, 30.34], [0.49, 5.81, 30.41], [2.52, 5.8, 28.51], [0.47, 7.76, 28.46], [2.52, 3.82, 37.91], [0.48, 1.84, 37.93], [2.51, 1.84, 36.13], [0.48, 3.82, 36.14], [2.51, 3.82, 34.13], [0.48, 1.84, 34.19], [2.52, 1.85, 32.32], [0.48, 3.83, 32.32], [2.55, 3.82, 30.36], [0.46, 1.86, 30.37], [2.52, 1.89, 28.51], [0.5, 3.85, 28.61], [2.52, 15.68, 37.91], [0.48, 13.7, 37.93], [2.51, 13.7, 36.13], [0.48, 15.68, 36.14], [2.51, 15.68, 34.13], [0.48, 13.7, 34.19], [2.51, 13.68, 32.3], [0.48, 15.67, 32.33], [2.53, 15.7, 30.32], [0.44, 13.63, 30.34], [2.5, 13.73, 28.49], [0.51, 15.67, 28.69]], "relaxed_positions_A": [[4.07, 2.96, 6.87], [2.03, 4.12, 7.05], [4.06, 6.36, 7.2], [4.06, 0.69, 7.42], [2.03, 1.74, 8.3], [2.03, 4.53, 9.48], [4.07, 5.69, 10.2], [4.06, 0.04, 10.43], [2.03, 2.31, 10.63], [0.0, 3.45, 11.34], [4.07, 6.15, 12.62], [2.03, 7.27, 13.38], [2.03, 1.63, 13.56], [4.07, 3.9, 13.74], [2.03, 5.02, 14.5], [2.03, 7.72, 15.78], [2.03, 0.93, 16.53], [0.0, 3.2, 16.71], [2.03, 5.47, 16.9], [0.0, 6.59, 17.65], [2.03, 1.38, 18.93], [0.0, 2.5, 19.69], [2.03, 4.77, 19.87], [4.07, 7.04, 20.05], [0.0, 0.25, 20.81], [4.05, 2.91, 22.01], [2.01, 3.99, 22.71], [0.04, 6.28, 23.03], [4.09, 0.71, 23.15], [2.05, 1.83, 23.88], [2.03, 4.69, 25.0], [0.42, 5.8, 27.42], [4.03, 0.33, 26.09], [1.99, 2.52, 26.3], [4.01, 3.74, 26.16], [2.03, 10.87, 6.87], [4.07, 12.03, 7.05], [2.03, 14.27, 7.2], [2.03, 8.6, 7.42], [4.07, 9.64, 8.3], [0.0, 12.44, 9.48], [2.03, 13.6, 10.2], [2.03, 7.95, 10.43], [4.07, 10.22, 10.63], [2.03, 11.36, 11.34], [2.03, 14.05, 12.62], [0.0, 15.17, 13.38], [0.0, 9.54, 13.56], [2.03, 11.81, 13.74], [0.0, 12.93, 14.5], [4.07, 15.62, 15.78], [0.0, 8.84, 16.53], [2.03, 11.11, 16.71], [4.07, 13.38, 16.9], [2.03, 14.5, 17.65], [4.07, 9.29, 18.93], [2.03, 10.41, 19.69], [0.0, 12.68, 19.87], [2.03, 14.95, 20.05], [2.03, 8.16, 20.81], [2.09, 10.86, 22.12], [0.06, 11.93, 23.02], [2.07, 14.27, 23.08], [2.13, 8.61, 23.25], [0.13, 9.72, 24.0], [0.11, 12.77, 25.36], [2.12, 13.85, 26.13], [2.4, 7.76, 26.13], [0.36, 9.77, 27.2], [2.39, 11.71, 26.99], [2.42, 11.76, 38.02], [0.39, 9.78, 38.04], [2.42, 9.78, 36.24], [0.38, 11.76, 36.25], [2.41, 11.76, 34.24], [0.38, 9.79, 34.3], [2.41, 9.8, 32.42], [0.38, 11.76, 32.41], [2.41, 11.81, 30.41], [0.37, 9.78, 30.49], [2.41, 9.75, 28.6], [0.36, 11.73, 28.57], [2.42, 7.81, 38.02], [0.39, 5.83, 38.04], [2.42, 5.83, 36.24], [0.38, 7.81, 36.25], [2.41, 7.81, 34.24], [0.38, 5.83, 34.3], [2.42, 5.84, 32.43], [0.38, 7.82, 32.41], [2.42, 7.81, 30.49], [0.39, 5.85, 30.54], [2.43, 5.85, 28.68], [0.38, 7.82, 28.62], [2.42, 3.86, 38.02], [0.39, 1.88, 38.04], [2.42, 1.88, 36.24], [0.38, 3.86, 36.25], [2.41, 3.86, 34.24], [0.38, 1.88, 34.3], [2.41, 1.88, 32.43], [0.38, 3.85, 32.43], [2.42, 3.82, 30.44], [0.36, 1.89, 30.5], [2.4, 1.92, 28.61], [0.37, 3.86, 28.71], [2.42, 15.72, 38.02], [0.39, 13.74, 38.04], [2.42, 13.74, 36.24], [0.38, 15.72, 36.25], [2.41, 15.72, 34.24], [0.38, 13.74, 34.3], [2.41, 13.72, 32.42], [0.38, 15.71, 32.43], [2.44, 15.73, 30.4], [0.35, 13.67, 30.48], [2.4, 13.8, 28.59], [0.41, 15.7, 28.8]], "largest_force_eV_per_A": 0.051}, "notes_on_the_results": {"warnings": ["The joined cell has rearranged, moving an atom of P in SrZn₂P₂ by 1.5 Å, and another search could end elsewhere.", "The crystals have begun to react or mix, and the values include that. These atoms have lost at least half of their shortest bonds to their own crystal, and are bonded to the other: 1 P of SrZn₂P₂ (from Zn to Ir)."]}, "run_times": ["structure search with the learned potential PET-MAD and D3 (118 atoms): 219 s on 16 vCPUs (AMD EPYC).", "r²SCAN+rVV10 potentials and edges of a bulk crystal in our DFT code (5 atoms): 5 s on 16 vCPUs (AMD EPYC).", "HSE06 band edges of a bulk crystal in our DFT code (5 atoms): 10 s on 16 vCPUs (Intel Xeon).", "r²SCAN+rVV10 relaxation of a slab in our DFT code, 5 runs (48 to 118 atoms): 29 to 623 s each on 16 vCPUs (AMD EPYC, Intel Xeon).", "r²SCAN+rVV10 single point of a slab in our DFT code, 5 runs (48 to 118 atoms): 25 to 444 s each on 16 vCPUs (AMD EPYC, Intel Xeon)."]}